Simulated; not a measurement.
{"material": "P6/mmm YSi₂(10-11) on I-4 BPO₄(100)", "family": "metals on semiconductors and insulators", "design": {"substrate": "BPO4", "film": "YSi2 P6/mmm", "fit": 1}, "method": "One abrupt interface between two stoichiometric slabs in vacuum, at 0 K, with the film strained to the substrate. Indices are on the axes of each space group's standard setting. Each crystal was relaxed beforehand in r²SCAN+rVV10 in VASP. The learned potential PET-MAD ranked its faces and endings, and with D3 chose the arrangement, and but for magnetic metals and some other magnets set the film's thinning and inner displacements and each slab's far face, which DFT holds as they are. r²SCAN+rVV10 in our DFT code (PAW, 480 eV, dipole correction) relaxed up to 6 Å on each side of the interface, and the same atoms of each slab alone, for up to three pairs of endings. The values are those of the pair with the highest work of separation less the cost of its two cuts, which is the potential's less what the bare slabs gain in DFT. Band edges are those of the unstrained bulk crystals in HSE06, plus any spin–orbit shift from r²SCAN in VASP, lined up by the atoms' potentials in each slab's middle, and followed to the interface along any field there.", "check_against_measurements": {"summary": "The barriers were compared with published measurements on 249 pairs, whatever face was measured and with a pair's two barriers related by its measured gap, and were 0.45 eV off for electrons and 0.53 for holes (root mean square), with the largest misses on wide gaps. Their differences between two substrates under one metal beat predicting none, though for electrons only narrowly without the gaps of over 5 eV, but those between two metals on one substrate didn't: they were 0.44 eV off against 0.38, though 70% of those measured at 0.2 eV or more had the right sign. The works were compared with those of 62 pairs, mostly from liquid drops on ceramics or glass and then raised by 28% (the median by which the solid metals' calculated surface energies exceed their liquids' measured surface tensions), and were 0.76 J/m² too high on average, most of all on nitrides, SiC and diamond, and their differences were worse than predicting none (1.04 against 0.54 J/m²). The dipole is unchecked. Where two metals' barriers were calculated to differ by 0.65 eV or more, the measured difference was typically a third of that, so a ranking of metals is the calculation's, and may not hold in real contacts. The 25 electron barriers that were calculated at 0.6 eV or less, with 1.5 eV or more for holes, were 0.5 eV too low on average. About a fifth of the library was added after this comparison: most of its magnets, ordered alloys and semimetals, every crystal of over 24 atoms, and those with Pr, Nd or a noble gas. Eleven electron barriers with those metals, seven of them Cr's, were then 0.77 eV off, or 0.43 without Cr on BN, which was 2.2 eV too low. Three more were stopped unfinished.", "properties": {"electron barrier": {"bar": "missed, with an error in a change of substrate of 0.63 eV, against a bar of 0.40 and 1.31 for predicting no change", "least_change_taken_as_resolved": "0.65 eV"}, "hole barrier": {"bar": "missed, with an error in a change of substrate of 0.80 eV, against a bar of 0.40 and 1.71 for predicting no change", "least_change_taken_as_resolved": "0.8 eV"}}, "failed": {"a barrier's change between two metals on one substrate": "an error of 0.44 eV, against a bar of 0.40 and 0.38 for predicting no change", "work of separation": "an error in a change of 1.04 J/m², against a bar of 0.45 and 0.54 for predicting no change"}}, "known_limit": "Against measurements of liquid metals on crystals with a gap, this method's works of separation did worse than predicting no change. They are those of ideal, clean faces, and can be many times the measured ones, above all on diamond, SiC and nitrides. Our DFT code often warns that a k-mesh, which is shifted off Γ, lacks the crystal's symmetry. For 107 bulk crystals with that warning, the HSE06 gaps were within 0.1 eV of VASP's. Its effect on the slabs is untested.", "warnings": ["Nothing tests how far the two crystals would react in time, or whether this interface could be grown. Other faces, endings or oxygen contents can give very different values."], "caution": "Some of these results are doubtful; see the notes after them.", "substrate": {"formula": "BPO4", "space_group": "I-4", "lattice_lengths_A": [4.308, 4.308, 6.648], "face": "(100)", "cells_in_the_ending": 1, "outer_planes_before_relaxing": "O, O at 0.5 Å, BP at 1.1 Å, O at 1.7 Å (the cut goes through a plane of O₂, and leaves it partly filled, with O)", "on_the_relaxed_bare_face": "each element's outermost atom lies at a depth of 0.0 Å for O, 1.0 Å for P and 1.5 Å for B", "hse06_gap_eV": 9.64, "r2scan_rvv10_gap_without_spin_orbit_coupling_eV": 8.28, "spin_orbit_coupling_included": false, "bare_ionisation_energy_eV": 11.68, "bare_electron_affinity_eV": 2.04}, "film": {"formula": "YSi2", "space_group": "P6/mmm", "lattice_lengths_A": [4.067, 4.067, 3.975], "face": "(10-11)", "cells_in_the_ending": 1, "outer_planes_before_relaxing": "Si, Y at 0.4 Å, Si at 0.9 Å, Si at 2.6 Å", "on_the_relaxed_bare_face": "each element's outermost atom lies at a depth of 0.0 Å for Si and 0.7 Å for Y", "note": "The lattice lengths are the unstrained crystal's, and the bare levels the strained film's.", "bare_work_function_eV": 4.11}, "fit": "4 cells of YSi₂(10-11) on 3 of BPO₄(100), with [1-210] along [011], in 85.9 Å² and 222 atoms; the film is strained by +4.7% and −5.0% in the plane and +0.8% along its normal", "values": {"electron_barrier_eV": 1.54, "hole_barrier_eV": 8.1, "work_of_separation_J_per_m2": 0.26, "shortest_distance_across_A": 2.65, "interface_dipole_eV": 0.53}, "standard_errors": {}, "definitions": {"electron_barrier_eV": "The substrate's conduction edge less the Fermi level.", "hole_barrier_eV": "The Fermi level less the substrate's valence edge.", "work_of_separation_J_per_m2": "The energy to part the interface into two relaxed slabs, with the film still strained.", "shortest_distance_across_A": "The shortest distance between an atom of the substrate and one of the film.", "interface_dipole_eV": "How far joining raises the film's levels against the substrate's, from where a common vacuum level puts them."}, "search": ["the learned potential PET-MAD, with D3's dispersion, relaxed 32 placings, and has a work of separation of 0.72 J/m² for this one", "BPO₄ ends, before relaxing and in one cell of its face, in O, O at 0.5 Å, BP at 1.1 Å, O at 1.7 Å (the cut goes through a plane of O₂, and leaves it partly filled, with O)", "YSi₂ ends, before relaxing and in one cell of its face, in Si, Y at 0.4 Å, Si at 0.9 Å, Si at 2.6 Å"], "other_endings": [], "bonding": "shortest distance across 2.65 Å (Y–O, the film's atom first); contacts within 1.17 times their covalent radii and 0.7 Å of both atoms' shortest: Y–O 2.3 per nm² at 2.65–2.68 Å", "structure": {"cell_A": [[4.308, 6.648, 0.0], [-8.617, 6.648, 0.0], [0.0, 0.0, 48.0]], "symbols": "O O B P O O O O B P O O O O B P O O O O B P O O O O B P O O O O B P O O O O B P O O O O B P O O O O B P O O O O B P O O O O B P O O O O B P O O O O B P O O O O B P O O O O B P O O O O B P O O O O B P O O O O B P O O O O B P O O O O B P O O O O B P O O O O B P O O O O B P O O O O B P O O O O B P O O O O B P O O O O B P O O Si Y Si Si Y Si Si Y Si Si Y Si Si Y Si Si Y Si Si Y Si Si Y Si Si Y Si Si Y Si Si Y Si Si Y Si Si Y Si Si Y Si Si Y Si Si Y Si Si Y Si Si Y Si Si Y Si Si Y Si", "substrate_atoms": 162, "positions_from_the_learned_potential_A": [[-1.54, 9.22, 7.34], [-3.38, 7.53, 7.94], [-4.22, 6.93, 8.83], [-2.15, 8.42, 8.37], [-1.19, 7.3, 9.03], [-3.72, 12.5, 9.56], [-2.75, 9.12, 9.64], [-1.12, 10.79, 10.05], [-2.16, 9.95, 10.64], [-4.33, 11.62, 10.69], [-3.19, 10.79, 11.27], [-1.53, 9.15, 11.72], [-4.93, 5.83, 11.8], [-3.27, 7.46, 12.22], [-4.31, 6.65, 12.84], [-2.15, 8.31, 12.84], [-1.04, 7.47, 13.46], [-3.69, 12.48, 13.88], [-2.77, 9.15, 13.96], [-1.11, 10.79, 14.38], [-2.15, 9.97, 15.0], [-4.31, 11.63, 15.0], [-3.2, 10.79, 15.62], [-1.53, 9.15, 16.04], [-4.93, 5.83, 16.11], [-3.27, 7.47, 16.53], [-4.31, 6.65, 17.15], [-2.15, 8.31, 17.15], [-1.04, 7.47, 17.77], [-3.69, 12.48, 18.19], [-2.77, 9.15, 18.26], [-1.11, 10.79, 18.69], [-2.15, 9.97, 19.31], [-4.31, 11.63, 19.31], [-3.2, 10.79, 19.92], [-1.53, 9.15, 20.35], [-4.93, 5.83, 20.42], [-3.27, 7.47, 20.84], [-4.32, 6.65, 21.43], [-2.14, 8.3, 21.46], [-1.03, 7.45, 22.09], [-3.68, 12.48, 22.51], [-2.75, 9.1, 22.65], [-1.1, 10.73, 23.1], [-2.17, 9.92, 23.69], [-4.29, 11.62, 23.59], [-3.21, 10.78, 24.27], [-1.62, 9.16, 24.84], [-4.88, 5.82, 24.77], [-3.07, 7.2, 25.31], [-4.37, 6.86, 25.48], [-2.06, 8.23, 25.97], [-0.78, 7.4, 26.29], [-2.54, 8.77, 27.27], [-5.85, 9.22, 7.34], [-7.69, 7.53, 7.94], [0.09, 0.28, 8.83], [-6.46, 8.42, 8.37], [-5.5, 7.3, 9.03], [0.59, 5.86, 9.56], [1.56, 2.47, 9.64], [-5.43, 10.79, 10.05], [-6.47, 9.95, 10.64], [-0.02, 4.97, 10.69], [1.11, 4.14, 11.27], [-5.84, 9.15, 11.72], [3.69, 5.83, 11.8], [-7.58, 7.46, 12.22], [4.31, 6.65, 12.84], [-6.46, 8.31, 12.84], [-5.35, 7.47, 13.46], [0.62, 5.83, 13.88], [1.53, 2.51, 13.96], [-5.42, 10.79, 14.38], [2.15, 3.32, 15.0], [0.0, 4.99, 15.0], [1.11, 4.14, 15.62], [-5.84, 9.15, 16.04], [3.69, 5.83, 16.11], [-7.58, 7.47, 16.53], [-0.0, 0.0, 17.15], [-6.46, 8.31, 17.15], [-5.35, 7.47, 17.77], [0.62, 5.83, 18.19], [1.53, 2.51, 18.26], [-5.42, 10.79, 18.69], [-6.46, 9.97, 19.31], [-0.0, 4.99, 19.31], [1.11, 4.14, 19.92], [-5.84, 9.15, 20.35], [3.69, 5.83, 20.42], [-7.58, 7.47, 20.84], [-0.01, 0.01, 21.43], [-6.46, 8.3, 21.45], [-5.34, 7.46, 22.09], [0.68, 5.81, 22.45], [1.55, 2.47, 22.61], [-5.43, 10.78, 23.04], [2.14, 3.3, 23.63], [0.03, 4.93, 23.5], [1.09, 4.12, 24.23], [-5.89, 9.18, 24.74], [3.72, 5.84, 24.76], [-7.42, 7.29, 25.29], [-0.1, 0.25, 25.47], [-6.46, 8.38, 25.92], [-5.2, 7.55, 26.35], [1.53, 2.46, 27.05], [-1.54, 2.58, 7.34], [0.93, 7.53, 7.94], [0.09, 6.93, 8.83], [-2.15, 1.77, 8.37], [3.11, 7.3, 9.03], [-3.72, 5.86, 9.56], [-2.75, 2.47, 9.64], [-1.12, 4.14, 10.05], [-2.16, 3.3, 10.64], [-4.33, 4.97, 10.69], [-3.19, 4.14, 11.27], [-1.53, 2.51, 11.72], [-0.62, 5.83, 11.8], [1.04, 7.46, 12.22], [-0.0, 6.65, 12.84], [-2.15, 1.67, 12.84], [-1.04, 0.82, 13.46], [-3.69, 5.83, 13.88], [-2.77, 2.51, 13.96], [-1.11, 4.14, 14.38], [-2.15, 3.32, 15.0], [-4.31, 4.99, 15.0], [-3.2, 4.14, 15.62], [-1.53, 2.51, 16.04], [-0.62, 5.83, 16.11], [1.04, 7.47, 16.53], [0.0, 6.65, 17.15], [-2.15, 1.66, 17.15], [-1.04, 0.82, 17.77], [-3.69, 5.83, 18.19], [-2.77, 2.51, 18.26], [-1.11, 4.14, 18.69], [-2.15, 3.32, 19.31], [-4.31, 4.99, 19.31], [-3.2, 4.14, 19.92], [-1.53, 2.51, 20.35], [-0.62, 5.83, 20.42], [1.04, 7.47, 20.84], [0.01, 6.65, 21.41], [2.15, 8.31, 21.44], [-1.04, 0.81, 22.09], [-3.7, 5.82, 22.51], [-2.8, 2.5, 22.56], [-1.11, 4.13, 22.91], [-2.13, 3.3, 23.55], [-4.26, 4.94, 23.6], [-3.13, 4.14, 24.24], [-1.47, 2.47, 24.56], [-0.59, 5.81, 24.64], [1.26, 7.26, 25.07], [0.0, 6.82, 25.33], [-2.16, 1.77, 25.75], [-0.95, 0.91, 26.34], [-2.87, 2.61, 26.71], [-6.22, 8.16, 40.66], [-5.61, 5.16, 39.92], [-8.1, 7.06, 39.85], [-3.75, 6.3, 37.89], [-6.27, 8.29, 37.46], [-5.53, 5.14, 36.99], [-6.75, 6.29, 35.29], [-3.85, 6.51, 34.82], [-6.32, 8.39, 34.35], [1.1, 2.87, 32.6], [-6.77, 6.41, 32.2], [-3.9, 6.7, 31.65], [-5.06, 7.72, 29.87], [-2.14, 8.0, 29.48], [-6.8, 6.42, 28.99], [-2.99, 3.18, 40.66], [1.93, 6.82, 39.92], [-0.56, 8.73, 39.85], [-0.51, 1.31, 37.89], [-3.04, 3.3, 37.46], [2.01, 6.81, 36.99], [0.79, 7.95, 35.29], [-0.62, 1.53, 34.82], [-3.09, 3.4, 34.35], [-4.29, 4.58, 32.65], [0.77, 8.02, 32.24], [-0.65, 1.69, 31.7], [-1.8, 2.67, 29.91], [1.09, 2.89, 29.37], [0.71, 8.12, 29.09], [-4.07, 11.49, 40.66], [-3.46, 8.48, 39.92], [-5.95, 10.39, 39.85], [-1.59, 9.62, 37.89], [-4.12, 11.61, 37.46], [-3.38, 8.47, 36.99], [-4.6, 9.62, 35.29], [-1.69, 9.84, 34.82], [-4.17, 11.71, 34.35], [3.24, 6.2, 32.64], [-4.62, 9.69, 32.23], [-1.72, 9.98, 31.77], [-2.85, 10.97, 29.97], [-4.24, 4.53, 29.71], [-4.74, 9.98, 29.16], [-0.84, 6.5, 40.66], [-0.23, 3.5, 39.92], [-2.72, 5.4, 39.85], [1.64, 4.64, 37.89], [-0.88, 6.63, 37.46], [-0.14, 3.48, 36.99], [-1.37, 4.63, 35.29], [1.54, 4.85, 34.82], [-0.93, 6.73, 34.35], [-2.14, 7.84, 32.61], [-1.39, 4.7, 32.21], [1.48, 5.0, 31.72], [0.3, 5.98, 29.94], [3.27, 6.21, 29.7], [-1.41, 4.79, 28.87]], "relaxed_positions_A": [[-1.54, 9.22, 7.34], [-3.38, 7.53, 7.94], [-4.22, 6.93, 8.83], [-2.15, 8.42, 8.37], [-1.19, 7.3, 9.03], [-3.72, 12.5, 9.56], [-2.75, 9.12, 9.64], [-1.12, 10.79, 10.05], [-2.16, 9.95, 10.64], [-4.33, 11.62, 10.69], [-3.19, 10.79, 11.27], [-1.53, 9.15, 11.72], [-4.93, 5.83, 11.8], [-3.27, 7.46, 12.22], [-4.31, 6.65, 12.84], [-2.15, 8.31, 12.84], [-1.04, 7.47, 13.46], [-3.69, 12.48, 13.88], [-2.77, 9.15, 13.96], [-1.11, 10.79, 14.38], [-2.15, 9.97, 15.0], [-4.31, 11.63, 15.0], [-3.2, 10.79, 15.62], [-1.53, 9.15, 16.04], [-4.93, 5.83, 16.11], [-3.27, 7.47, 16.53], [-4.31, 6.65, 17.15], [-2.15, 8.31, 17.15], [-1.04, 7.47, 17.77], [-3.69, 12.48, 18.19], [-2.77, 9.15, 18.26], [-1.11, 10.79, 18.69], [-2.15, 9.97, 19.31], [-4.31, 11.63, 19.31], [-3.2, 10.79, 19.92], [-1.53, 9.15, 20.35], [-4.93, 5.83, 20.42], [-3.27, 7.47, 20.84], [-4.31, 6.65, 21.46], [-2.15, 8.31, 21.47], [-1.03, 7.45, 22.09], [-3.69, 12.49, 22.52], [-2.75, 9.13, 22.62], [-1.1, 10.77, 23.08], [-2.15, 9.94, 23.71], [-4.29, 11.63, 23.64], [-3.19, 10.79, 24.27], [-1.58, 9.14, 24.76], [-4.86, 5.84, 24.78], [-3.05, 7.24, 25.29], [-4.35, 6.91, 25.51], [-2.06, 8.3, 25.98], [-0.79, 7.45, 26.29], [-2.57, 8.92, 27.18], [-5.85, 9.22, 7.34], [-7.69, 7.53, 7.94], [0.09, 0.28, 8.83], [-6.46, 8.42, 8.37], [-5.5, 7.3, 9.03], [0.59, 5.86, 9.56], [1.56, 2.47, 9.64], [-5.43, 10.79, 10.05], [-6.47, 9.95, 10.64], [-0.02, 4.97, 10.69], [1.11, 4.14, 11.27], [-5.84, 9.15, 11.72], [3.69, 5.83, 11.8], [-7.58, 7.46, 12.22], [4.31, 6.65, 12.84], [-6.46, 8.31, 12.84], [-5.35, 7.47, 13.46], [0.62, 5.83, 13.88], [1.53, 2.51, 13.96], [-5.42, 10.79, 14.38], [2.15, 3.32, 15.0], [0.0, 4.99, 15.0], [1.11, 4.14, 15.62], [-5.84, 9.15, 16.04], [3.69, 5.83, 16.11], [-7.58, 7.47, 16.53], [0.0, 0.0, 17.15], [-6.46, 8.31, 17.15], [-5.35, 7.47, 17.77], [0.62, 5.83, 18.19], [1.53, 2.51, 18.26], [-5.42, 10.79, 18.69], [-6.46, 9.97, 19.31], [0.0, 4.99, 19.31], [1.11, 4.14, 19.92], [-5.84, 9.15, 20.35], [3.69, 5.83, 20.42], [-7.58, 7.47, 20.84], [-0.0, 0.0, 21.46], [-6.46, 8.31, 21.47], [-5.34, 7.47, 22.09], [0.65, 5.81, 22.46], [1.54, 2.5, 22.59], [-5.42, 10.8, 23.05], [2.16, 3.3, 23.66], [0.03, 4.94, 23.54], [1.11, 4.12, 24.23], [-5.88, 9.14, 24.69], [3.74, 5.85, 24.79], [-7.4, 7.29, 25.3], [-0.07, 0.26, 25.53], [-6.46, 8.41, 25.95], [-5.18, 7.59, 26.34], [1.51, 2.57, 26.97], [-1.54, 2.58, 7.34], [0.93, 7.53, 7.94], [0.09, 6.93, 8.83], [-2.15, 1.77, 8.37], [3.11, 7.3, 9.03], [-3.72, 5.86, 9.56], [-2.75, 2.47, 9.64], [-1.12, 4.14, 10.05], [-2.16, 3.3, 10.64], [-4.33, 4.97, 10.69], [-3.19, 4.14, 11.27], [-1.53, 2.51, 11.72], [-0.62, 5.83, 11.8], [1.04, 7.46, 12.22], [-0.0, 6.65, 12.84], [-2.15, 1.67, 12.84], [-1.04, 0.82, 13.46], [-3.69, 5.83, 13.88], [-2.77, 2.51, 13.96], [-1.11, 4.14, 14.38], [-2.15, 3.32, 15.0], [-4.31, 4.99, 15.0], [-3.2, 4.14, 15.62], [-1.53, 2.51, 16.04], [-0.62, 5.83, 16.11], [1.04, 7.47, 16.53], [0.0, 6.65, 17.15], [-2.15, 1.66, 17.15], [-1.04, 0.82, 17.77], [-3.69, 5.83, 18.19], [-2.77, 2.51, 18.26], [-1.11, 4.14, 18.69], [-2.15, 3.32, 19.31], [-4.31, 4.99, 19.31], [-3.2, 4.14, 19.92], [-1.53, 2.51, 20.35], [-0.62, 5.83, 20.42], [1.04, 7.47, 20.84], [0.01, 6.65, 21.44], [2.15, 8.31, 21.46], [-1.04, 0.82, 22.08], [-3.7, 5.83, 22.51], [-2.81, 2.52, 22.54], [-1.1, 4.12, 22.92], [-2.13, 3.3, 23.59], [-4.26, 4.97, 23.63], [-3.13, 4.16, 24.23], [-1.49, 2.42, 24.53], [-0.6, 5.81, 24.66], [1.27, 7.2, 25.11], [-0.0, 6.83, 25.38], [-2.17, 1.75, 25.76], [-0.94, 0.94, 26.34], [-2.91, 2.63, 26.64], [-6.29, 8.22, 40.72], [-5.68, 5.22, 39.98], [-8.17, 7.12, 39.91], [-3.82, 6.36, 37.95], [-6.34, 8.35, 37.52], [-5.6, 5.2, 37.05], [-6.83, 6.35, 35.36], [-3.92, 6.57, 34.88], [-6.39, 8.45, 34.41], [1.03, 2.96, 32.64], [-6.86, 6.5, 32.22], [-4.02, 6.83, 31.75], [-5.05, 7.73, 29.81], [-2.22, 8.09, 29.67], [-6.91, 6.56, 29.0], [-3.06, 3.24, 40.72], [1.86, 6.88, 39.98], [-0.63, 8.79, 39.91], [-0.59, 1.37, 37.95], [-3.11, 3.36, 37.52], [1.94, 6.87, 37.05], [0.71, 8.01, 35.36], [-0.69, 1.59, 34.88], [-3.16, 3.46, 34.41], [-4.36, 4.65, 32.7], [0.69, 8.12, 32.29], [-0.77, 1.83, 31.75], [-1.78, 2.75, 29.79], [1.05, 3.0, 29.58], [0.57, 8.31, 29.26], [-4.14, 11.55, 40.72], [-3.53, 8.54, 39.98], [-6.02, 10.45, 39.91], [-1.66, 9.68, 37.95], [-4.19, 11.67, 37.52], [-3.45, 8.53, 37.05], [-4.67, 9.68, 35.36], [-1.76, 9.9, 34.88], [-4.24, 11.77, 34.41], [3.17, 6.28, 32.69], [-4.71, 9.81, 32.26], [-1.84, 10.13, 31.83], [-2.88, 11.04, 29.91], [-4.34, 4.68, 29.8], [-4.79, 10.04, 29.18], [-0.91, 6.56, 40.72], [-0.3, 3.56, 39.98], [-2.79, 5.46, 39.91], [1.57, 4.7, 37.95], [-0.96, 6.69, 37.52], [-0.22, 3.54, 37.05], [-1.44, 4.69, 35.36], [1.47, 4.91, 34.88], [-1.01, 6.79, 34.41], [-2.21, 7.93, 32.67], [-1.48, 4.82, 32.22], [1.36, 5.14, 31.75], [0.37, 6.0, 29.72], [3.2, 6.34, 29.79], [-1.58, 5.0, 28.94]], "largest_force_eV_per_A": 0.118}, "notes_on_the_results": {"warnings": ["BPO₄'s bare levels, and so the dipole, are those of its partly filled plane, and may be far from a real surface's. So may the line-up, where the crystals hardly bond."]}, "run_times": ["structure search with the learned potential PET-MAD and D3 (222 atoms): 971 s on 16 vCPUs (AMD EPYC).", "r²SCAN+rVV10 potentials and edges of a bulk crystal in our DFT code (6 atoms): 7 s on 16 vCPUs (AMD EPYC).", "HSE06 band edges of a bulk crystal in our DFT code (6 atoms): 7 s on 16 vCPUs (AMD EPYC).", "r²SCAN+rVV10 relaxation of a slab in our DFT code, 3 runs (60 to 222 atoms): 93 to 676 s each on 16 vCPUs (AMD EPYC).", "r²SCAN+rVV10 single point of a slab in our DFT code, 3 runs (60 to 222 atoms): 36 to 308 s each on 16 vCPUs (AMD EPYC)."]}